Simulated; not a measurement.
{"formula": "PdSb2F12", "space_group": "P-1", "property": "orbital make-up of the electronic states", "method": {"name": "r²SCAN+rVV10, with Löwdin's projections of the states", "program": "our DFT code", "known_error": "In our tests on 61 crystals, our DFT code and VASP agreed within 0.05 eV on a centre and 1 point on a share nine times in ten, but another choice of orbitals often changes a share by 10 to 60% of itself, and typically moves a centre by 0.1 eV, or by 0.3 for an early metal's d and 0.7 for a metal's p."}, "notes": ["Our DFT code projects the states on free atoms' orbitals, made orthogonal by Löwdin's method, and our own script averages over energy, so counts and shares are approximate.", "A shell's centre is the mean energy of the middle 80% of its filled states, over all its element's atoms, and its marks are the means around their 10% and 90% points. Its count includes its share of the bonds, so a formally empty shell has one too.", "What a shell has below the lowest energy that is counted, as in the 2s bands of N, O and F, is left out, so its count can be short.", "Energies are from the valence-band top, and states are counted down to −12 eV, or −17 for Sb 5s. A shell may have gaps between its marks, so its centre is a mean and needn't be a level. Weight in a distant band can pull a mark far out, and the centre too.", "The shares of the highest filled and the lowest empty state are means over any states that are degenerate with them. Those within 0.3 eV can differ, since a flatter band nearby can outweigh that state.", "The rest of the states lies in shells that aren't named, such as most elements' outer s, or in no orbital, as between the atoms. Most metals' empty p shells aren't projected on, so their neighbours' counts and shares take in part of that weight.", "These states are calculated without spin–orbit coupling, which would split Sb 5p."], "caution": "The crystal's structure or ground state is in some doubt; see the notes after the results.", "values": {"filled_shells": {"Pd 4d": {"electrons_per_atom": 8.4, "centre_eV": -1.42, "lower_mark_eV": -5.9, "upper_mark_eV": -0.1}, "Sb 5s": {"electrons_per_atom": 0.6, "centre_eV": -9.51, "lower_mark_eV": -9.7, "upper_mark_eV": -7.8}, "Sb 5p": {"electrons_per_atom": 0.8, "centre_eV": -6.13, "lower_mark_eV": -7.2, "upper_mark_eV": -4.0}, "F 2p": {"electrons_per_atom": 5.6, "centre_eV": -4.27, "lower_mark_eV": -6.9, "upper_mark_eV": -2.9}}, "shares_within_0.3_eV_of_the_valence_band_top_percent": {"Pd 4d": 81, "F 2p": 12, "the rest": 6}, "shares_within_0.3_eV_of_the_conduction_band_bottom_percent": {"Pd 4d": 65, "F 2p": 27, "Sb 5s": 1, "Sb 5p": 1, "the rest": 6}, "shares_of_the_highest_filled_state_percent": {"Pd 4d": 82, "F 2p": 13, "the rest": 6}, "shares_of_the_lowest_empty_state_percent": {"Pd 4d": 65, "F 2p": 26, "Sb 5s": 2, "Sb 5p": 1, "the rest": 6}}, "structure": {"cell": {"a": 5.03, "b": 5.218, "c": 8.489, "alpha": 77.72, "beta": 87.86, "gamma": 70.39}, "sites": [["Pd", "1a", 0, 0, 0], ["Sb", "2i", 0.2307, 0.5333, 0.7255], ["F", "2i", 0.1476, 0.249, 0.2703], ["F", "2i", 0.1584, 0.2784, 0.6251], ["F", "2i", 0.1769, 0.295, 0.9353], ["F", "2i", 0.2924, 0.7576, 0.8764], ["F", "2i", 0.3139, 0.7619, 0.5463], ["F", "2i", 0.3881, 0.6767, 0.2255]], "relaxed_in": "r²SCAN+rVV10", "starting_structure": "a guess, made by putting other elements into another crystal's structure, and relaxing or resizing it with learned potentials"}, "ground_state": {"method": "r²SCAN+rVV10", "program": "our DFT code", "energy_above_hull_meV_per_atom": 49, "magnetic_order": "none"}, "notes_on_the_results": {"notes": ["The remaining notes are on the crystal's structure and ground state.", "The crystal lies 49 meV per atom above another structure of this formula, one from our own calculations in space group R-3.", "In our tests on compounds of Rh, Ir, Pd, Pt or Au with oxygen or a halogen, so narrow a gap in r²SCAN+rVV10 was typically 45 to 65% narrower than HSE06's, which may itself be too wide."]}, "run_times": {"this_property": ["Our DFT code, r²SCAN+rVV10 single point with density of states (15 atoms, 144 k-points, 1,008-point k-mesh for the density of states): 40 s on 16 vCPUs (AMD EPYC)."]}}